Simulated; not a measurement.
{"formula": "Ba3YIrO6", "space_group": "R-3c", "property": "infrared spectrum", "method": {"name": "r²SCAN, from the harmonic vibrations at Γ and the Born charges", "program": "dft", "known_error": "In our tests of r²SCAN on 200 measured infrared and Raman lines of 41 crystals, half of the frequencies were within 1.6% and nine in ten within 7%, soft ones worst, but no intensity was compared with a measurement."}, "notes": ["By symmetry, the optical modes are 4A1g + 10Eg, seen in Raman spectra alone; 6A2u + 11Eu, seen in infrared spectra alone; and 5A1u + 6A2g, seen in neither.", "Only a few kinds of bond are examined in naming a mode's motion, so it may also stretch others.", "The lines are at their harmonic, transverse frequencies. Stability away from Γ wasn't calculated. Intensities are areas, averaged over directions and for a mole of the formula as it's written. A relative one has the largest as 100, and is null where symmetry forbids the line. Brackets give the direction of the field that is absorbed. Only the main shares of the kinetic energy are given.", "The values leave out spin–orbit coupling.", "The remaining notes are on the crystal's structure and ground state.", "In our tests on compounds of Rh, Ir, Pd, Pt or Au with oxygen or a halogen, the gap in r²SCAN was typically 30 to 50% narrower than HSE06's, which may itself be too wide.", "With spin–orbit coupling a gap in r²SCAN is usually too narrow, so it needn't be nearer the real one than the gap without."], "values": {"infrared_active_lines": 17, "strongest_line_cm-1": 384, "its_intensity_km_per_mol": 2099, "total_intensity_km_per_mol": 6830, "highest_polar_longitudinal_frequency_cm-1": 563, "lines": [{"frequency_cm-1": 84, "symmetry": "Eg", "relative_intensity": null, "raman_active": true, "kinetic_energy": "Ba 96%"}, {"frequency_cm-1": 87, "symmetry": "A2u (∥ c)", "relative_intensity": 0, "raman_active": false, "kinetic_energy": "Ba 90%"}, {"frequency_cm-1": 89, "symmetry": "A2g", "relative_intensity": null, "raman_active": false, "kinetic_energy": "Ba 98%"}, {"frequency_cm-1": 92, "symmetry": "A1g", "relative_intensity": null, "raman_active": true, "kinetic_energy": "Ba 99%"}, {"frequency_cm-1": 94, "symmetry": "Eu (⊥ c)", "relative_intensity": 0, "raman_active": false, "kinetic_energy": "Ba 99%"}, {"frequency_cm-1": 103, "symmetry": "A2u (∥ c)", "relative_intensity": 5, "raman_active": false, "kinetic_energy": "Ba 55%, Ir 29%"}, {"frequency_cm-1": 105, "symmetry": "Eg", "relative_intensity": null, "raman_active": true, "kinetic_energy": "Ba 75%, Y 19%"}, {"frequency_cm-1": 110, "symmetry": "Eu (⊥ c)", "relative_intensity": 0, "raman_active": false, "kinetic_energy": "Ir 72%"}, {"frequency_cm-1": 115, "symmetry": "A2g", "relative_intensity": null, "raman_active": false, "kinetic_energy": "Ba 86%"}, {"frequency_cm-1": 125, "symmetry": "Eu (⊥ c)", "relative_intensity": 32, "raman_active": false, "kinetic_energy": "Ir 47%, Ba 44%"}, {"frequency_cm-1": 129, "symmetry": "Eg", "relative_intensity": null, "raman_active": true, "kinetic_energy": "Ba 86%"}, {"frequency_cm-1": 133, "symmetry": "A1u", "relative_intensity": null, "raman_active": false, "kinetic_energy": "Ba 98%"}, {"frequency_cm-1": 136, "symmetry": "Eu (⊥ c)", "relative_intensity": 6, "raman_active": false, "kinetic_energy": "Ba 82%"}, {"frequency_cm-1": 169, "symmetry": "A1u", "relative_intensity": null, "raman_active": false, "kinetic_energy": "Ir 86%"}, {"frequency_cm-1": 178, "symmetry": "Eg", "relative_intensity": null, "raman_active": true, "kinetic_energy": "Ba 41%, Y 36%, O 22%"}, {"frequency_cm-1": 191, "symmetry": "Eu (⊥ c)", "relative_intensity": 0, "raman_active": false, "kinetic_energy": "Y 76%"}, {"frequency_cm-1": 195, "symmetry": "A2g", "relative_intensity": null, "raman_active": false, "kinetic_energy": "O 84%, Y 15%"}, {"frequency_cm-1": 204, "symmetry": "A1g", "relative_intensity": null, "raman_active": true, "kinetic_energy": "O 99%"}, {"frequency_cm-1": 208, "symmetry": "A2g", "relative_intensity": null, "raman_active": false, "kinetic_energy": "Y 48%, O 36%, Ba 16%"}, {"frequency_cm-1": 223, "symmetry": "A2u (∥ c)", "relative_intensity": 28, "raman_active": false, "kinetic_energy": "Y 64%, Ir 23%"}, {"frequency_cm-1": 249, "symmetry": "Eg", "relative_intensity": null, "raman_active": true, "kinetic_energy": "O 95%"}, {"frequency_cm-1": 252, "symmetry": "A2u (∥ c)", "relative_intensity": 0, "raman_active": false, "kinetic_energy": "O 99%"}, {"frequency_cm-1": 271, "symmetry": "A1u", "relative_intensity": null, "raman_active": false, "kinetic_energy": "O 100%"}, {"frequency_cm-1": 296, "symmetry": "Eu (⊥ c)", "relative_intensity": 8, "raman_active": false, "kinetic_energy": "O 94%"}, {"frequency_cm-1": 298, "symmetry": "Eg", "relative_intensity": null, "raman_active": true, "kinetic_energy": "O 91%"}, {"frequency_cm-1": 333, "symmetry": "Eu (⊥ c)", "relative_intensity": 20, "raman_active": false, "kinetic_energy": "O 93%"}, {"frequency_cm-1": 354, "symmetry": "Eg", "relative_intensity": null, "raman_active": true, "kinetic_energy": "O 83%, Y 16%"}, {"frequency_cm-1": 364, "symmetry": "Eg", "relative_intensity": null, "raman_active": true, "kinetic_energy": "O 99%"}, {"frequency_cm-1": 365, "symmetry": "Eu (⊥ c)", "relative_intensity": 0, "raman_active": false, "kinetic_energy": "O 94%"}, {"frequency_cm-1": 381, "symmetry": "A2g", "relative_intensity": null, "raman_active": false, "kinetic_energy": "O 76%, Y 23%"}, {"frequency_cm-1": 384, "symmetry": "A2u (∥ c)", "relative_intensity": 100, "raman_active": false, "kinetic_energy": "O 80%, Ir 16%"}, {"frequency_cm-1": 390, "symmetry": "Eu (⊥ c)", "relative_intensity": 6, "raman_active": false, "kinetic_energy": "O 95%"}, {"frequency_cm-1": 437, "symmetry": "A2u (∥ c)", "relative_intensity": 5, "raman_active": false, "kinetic_energy": "O 89%", "motion": "stretches Ir–O"}, {"frequency_cm-1": 452, "symmetry": "A1u", "relative_intensity": null, "raman_active": false, "kinetic_energy": "O 89%", "motion": "stretches Ir–O"}, {"frequency_cm-1": 455, "symmetry": "Eu (⊥ c)", "relative_intensity": 53, "raman_active": false, "kinetic_energy": "O 88%", "motion": "stretches Ir–O"}, {"frequency_cm-1": 461, "symmetry": "A1g", "relative_intensity": null, "raman_active": true, "kinetic_energy": "O 100%"}, {"frequency_cm-1": 486, "symmetry": "Eu (⊥ c)", "relative_intensity": 61, "raman_active": false, "kinetic_energy": "O 91%", "motion": "stretches Ir–O"}, {"frequency_cm-1": 500, "symmetry": "Eg", "relative_intensity": null, "raman_active": true, "kinetic_energy": "O 100%", "motion": "stretches Ir–O"}, {"frequency_cm-1": 509, "symmetry": "A1u", "relative_intensity": null, "raman_active": false, "kinetic_energy": "O 100%"}, {"frequency_cm-1": 518, "symmetry": "Eg", "relative_intensity": null, "raman_active": true, "kinetic_energy": "O 99%", "motion": "stretches Ir–O"}, {"frequency_cm-1": 529, "symmetry": "A2g", "relative_intensity": null, "raman_active": false, "kinetic_energy": "O 100%", "motion": "stretches Ir–O"}, {"frequency_cm-1": 552, "symmetry": "A1g", "relative_intensity": null, "raman_active": true, "kinetic_energy": "O 100%", "motion": "stretches Ir–O"}]}, "structure": {"cell": {"a": 10.286, "c": 11.64}, "sites": [["Ba", "18e", 0.3675, 0, 0.25], ["Y", "6a", 0, 0, 0.25], ["Ir", "6b", 0, 0, 0], ["O", "36f", 0.0184, 0.1684, 0.3857]], "relaxed_in": "r²SCAN", "starting_structure": "a guess, made by putting other elements into another crystal's structure, and relaxing or resizing it with learned potentials"}, "ground_state": {"method": "r²SCAN", "program": "dft", "energy_above_hull_meV_per_atom": 0, "magnetic_order": "none"}, "notes_on_the_results": {"notes": ["The Born charges, as means over directions and each element's atoms, are 2.92 for Ba, 3.57 for Y, 0.92 for Ir and −2.21 for O. A line's dipole needn't follow from the mean Born charges, since their principal values run from 2.34 to 3.41 for Ba, from 2.26 to 6.17 for Y and from −3.00 to −1.58 for O."]}, "run_times": {"this_property": ["r²SCAN DFPT Γ-point phonons, permittivity and Born charges with their ground state (22 atoms, 54 k-points, further k-points of its own for the field's response): 58 s on 16 vCPUs (AMD EPYC)."]}}